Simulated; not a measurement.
{"formula": "PbCm2Si2S8", "space_group": "Cc", "property": "Bader charges", "method": {"name": "r²SCAN, with Bader's analysis of the density", "program": "our DFT code", "known_error": "In our tests on over 100 crystals, our DFT code's and VASP's mean charges of an element differed by 0.01 e in the median, and by about 0.3 e at most, in perchlorates, where our DFT code's match a calculation with all the electrons."}, "notes": ["Sites are numbered by element in the order of the structure's list, and are given only where an element's atoms differ by 0.05 e or more.", "A Bader charge is not an oxidation state: in a salt it's usually smaller, and in an alloy it also counts how the atoms share the space.", "Our own script averages the atoms' charges, and gives any maximum of the density on a bond between two like atoms of a non-metal or metalloid to those atoms.", "The values leave out spin–orbit coupling.", "The remaining notes are on the crystal's structure and ground state.", "Nearly all the compounds of Cm from which the hull is built are copies of like elements' compounds, so a missing competing phase is likelier than usual.", "The gap in r²SCAN is typically 20 to 30% too narrow, by our tests.", "With spin–orbit coupling a gap in r²SCAN is usually too narrow, so it needn't be nearer the real one than the gap without.", "r²SCAN can choose the wrong magnetic order, or give one to a crystal that really has none."], "caution": "The crystal's structure or ground state is in some doubt; see the notes after the results.", "structure": {"cell": {"a": 15.341, "b": 9.091, "c": 10.111, "beta": 119.21}, "sites": [["Pb", "4a", 0, 0.0789, 0], ["Cm", "4a", 0.1663, 0.4396, 0.4842], ["Cm", "4a", 0.3207, 0.0983, 0.9906], ["Si", "4a", 0.0772, 0.2684, 0.7184], ["Si", "4a", 0.2534, 0.2364, 0.2613], ["S", "4a", 0.0966, 0.0588, 0.8208], ["S", "4a", 0.1086, 0.3255, 0.1756], ["S", "4a", 0.2247, 0.3502, 0.7941], ["S", "4a", 0.255, 0.016, 0.1948], ["S", "4a", 0.3229, 0.2397, 0.5017], ["S", "4a", 0.3263, 0.3654, 0.168], ["S", "4a", 0.4965, 0.0915, 0.2857], ["S", "4a", 0.4991, 0.2325, 0.9777]], "relaxed_in": "r²SCAN", "starting_structure": "a guess, made by putting other elements into another crystal's structure, with its cell estimated from like compounds, by learned potentials and a fit to DFT's volumes"}, "values": {"mean_charges_e": {"Pb": 1.18, "Cm": 1.93, "Si": 2.71, "S": -1.31}, "charges_of_unlike_sites_e": {"S1": -1.26, "S2": -1.29, "S3": -1.33, "S4": -1.31, "S5": -1.32, "S6": -1.31, "S7": -1.32, "S8": -1.32}, "mean_basin_volumes_Å3": {"Pb": 25.5, "Cm": 19.9, "Si": 5.3, "S": 29.0}}, "ground_state": {"method": "r²SCAN", "program": "our DFT code", "energy_above_hull_meV_per_atom": 0, "magnetic_order": "ferromagnetic", "kind_of_order_is_decided_in_this_method": false}, "notes_on_the_results": {"notes": ["The remaining notes are on the crystal's structure and ground state.", "The magnetic order is undecided, since the lowest states are too close to rank with confidence."]}, "run_times": {"this_property": ["Our DFT code, r²SCAN single point with Bader charges (26 atoms, 72 k-points, spin-polarised): 2.4 min on 16 vCPUs (Intel Xeon)."]}}